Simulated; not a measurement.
{"series": "Paramagnetic pairs with P on a site of Si in orthorhombic Si₂N₂O, at the charge +1", "what_changes": "its partner (a small v is a vacancy)", "about": "These values are gathered from the members' own records, and the series may have further members that aren't given here. A pair of members is compared in the methods that have both. The methods disagree on it if two put it in opposite orders, each by more than any stated margin, and it's otherwise too close to tell if one is within that margin. Signs are counted likewise. A percentage is null where the mean size is within the margin. Agreement between methods doesn't show that they're right.", "quantities": [{"quantity": "the principal hyperfine coupling of ¹⁴N, for the shell and along the axis where it's largest in HSE06, in MHz", "methods_and_checks": ["These are calculated by DFT in VASP, in HSE06, a dielectric-dependent PBE0, r²SCAN and PBEsol, all at HSE06's static structure, with no spin–orbit coupling. Even in the hybrids, a small isotropic part can be off by tens of per cent or more for that reason, as each record's tests on radicals show. Each cell has one k-point. For the same spin density a coupling goes as 1/S. Against measured couplings, HSE06's median error in size was 7% for nuclei other than transition-metal guests' own, which passed our check, and 39% for those, which missed it: d³ and d⁵ ions were too small, and the d⁷ and d⁸ ions of Co, Ni and Cu too large."], "members": [{"member": "Al_Si, S = 1/2", "HSE06": 97.2, "DD-PBE0": 103.0, "r²SCAN": 101.0, "PBEsol": 51.8}, {"member": "B_Si, S = 1/2", "note": "perhaps not the lowest state", "HSE06": 109.0, "DD-PBE0": 114.0, "r²SCAN": 120.0, "PBEsol": 64.5}, {"member": "C_N, S = 1/2", "HSE06": 8.93, "DD-PBE0": 8.82, "r²SCAN": 10.5, "PBEsol": 9.69}, {"member": "F_O, S = 1/2", "HSE06": 32.1, "DD-PBE0": 32.4, "r²SCAN": 36.0, "PBEsol": 30.6}, {"member": "H_i, S = 1/2", "note": "never the lowest charge", "HSE06": 10.2, "DD-PBE0": 10.3, "r²SCAN": 12.4, "PBEsol": 10.3}, {"member": "P_Si, S = 1/2", "note": "never the lowest charge", "HSE06": 43.2, "DD-PBE0": 43.5, "r²SCAN": 47.1, "PBEsol": 41.5}], "agreement": {"margin": 1.0, "all methods": {"on_each_member's_sign": {"agree": 6, "disagree": 0}, "on_each_pair's_order": {"agree": 14, "disagree": 0, "too_close_to_tell": 1}}, "DD-PBE0 against HSE06": {"on_each_member's_sign": {"agree": 6, "disagree": 0}, "on_each_pair's_order": {"agree": 15, "disagree": 0}, "mean_difference": 1.9, "mean_absolute_difference_as_percent_of_the_mean_size": 3.9, "mean_absolute_difference_in_changes_between_members_as_percent_of_their_mean_size": 5.7}, "r²SCAN against HSE06": {"on_each_member's_sign": {"agree": 6, "disagree": 0}, "on_each_pair's_order": {"agree": 15, "disagree": 0}, "mean_difference": 4.39, "mean_absolute_difference_as_percent_of_the_mean_size": 8.8, "mean_absolute_difference_in_changes_between_members_as_percent_of_their_mean_size": 6.8}, "PBEsol against HSE06": {"on_each_member's_sign": {"agree": 6, "disagree": 0}, "on_each_pair's_order": {"agree": 14, "disagree": 0, "too_close_to_tell": 1}, "mean_difference": -15.4, "mean_absolute_difference_as_percent_of_the_mean_size": 31.3, "mean_absolute_difference_in_changes_between_members_as_percent_of_their_mean_size": 47.2}}}, {"quantity": "the principal hyperfine coupling of ¹⁷O, for the shell and along the axis where it's largest in HSE06, in MHz", "methods_and_checks": ["These are calculated by DFT in VASP, in HSE06, a dielectric-dependent PBE0, r²SCAN and PBEsol, all at HSE06's static structure, with no spin–orbit coupling. Even in the hybrids, a small isotropic part can be off by tens of per cent or more for that reason, as each record's tests on radicals show. Each cell has one k-point. For the same spin density a coupling goes as 1/S. Against measured couplings, HSE06's median error in size was 7% for nuclei other than transition-metal guests' own, which passed our check, and 39% for those, which missed it: d³ and d⁵ ions were too small, and the d⁷ and d⁸ ions of Co, Ni and Cu too large."], "members": [{"member": "Al_Si, S = 1/2", "HSE06": -20.1, "DD-PBE0": -20.8, "r²SCAN": -20.3, "PBEsol": -14.9}, {"member": "B_Si, S = 1/2", "note": "perhaps not the lowest state", "HSE06": -27.6, "DD-PBE0": -27.3, "r²SCAN": -31.8, "PBEsol": -25.9}, {"member": "C_N, S = 1/2", "HSE06": -35.6, "DD-PBE0": -35.9, "r²SCAN": -37.9, "PBEsol": -34.2}, {"member": "F_O, S = 1/2", "HSE06": -9.85, "DD-PBE0": -9.82, "r²SCAN": -12.8, "PBEsol": -10.1}, {"member": "H_i, S = 1/2", "note": "never the lowest charge", "HSE06": -23.7, "DD-PBE0": -23.8, "r²SCAN": -27.9, "PBEsol": -24.0}, {"member": "P_Si, S = 1/2", "note": "never the lowest charge", "HSE06": -280.0, "DD-PBE0": -285.0, "r²SCAN": -292.0, "PBEsol": -261.0}], "agreement": {"margin": 1.0, "all methods": {"on_each_member's_sign": {"agree": 6, "disagree": 0}, "on_each_pair's_order": {"agree": 15, "disagree": 0}}, "DD-PBE0 against HSE06": {"on_each_member's_sign": {"agree": 6, "disagree": 0}, "on_each_pair's_order": {"agree": 15, "disagree": 0}, "mean_difference": -0.962, "mean_absolute_difference_as_percent_of_the_mean_size": 1.6, "mean_absolute_difference_in_changes_between_members_as_percent_of_their_mean_size": 2.1}, "r²SCAN against HSE06": {"on_each_member's_sign": {"agree": 6, "disagree": 0}, "on_each_pair's_order": {"agree": 15, "disagree": 0}, "mean_difference": -4.31, "mean_absolute_difference_as_percent_of_the_mean_size": 6.5, "mean_absolute_difference_in_changes_between_members_as_percent_of_their_mean_size": 4.7}, "PBEsol against HSE06": {"on_each_member's_sign": {"agree": 6, "disagree": 0}, "on_each_pair's_order": {"agree": 15, "disagree": 0}, "mean_difference": 4.46, "mean_absolute_difference_as_percent_of_the_mean_size": 7.0, "mean_absolute_difference_in_changes_between_members_as_percent_of_their_mean_size": 8.1}}}, {"quantity": "the principal hyperfine coupling of ²⁹Si, for the shell and along the axis where it's largest in HSE06, in MHz", "methods_and_checks": ["These are calculated by DFT in VASP, in HSE06, a dielectric-dependent PBE0, r²SCAN and PBEsol, all at HSE06's static structure, with no spin–orbit coupling. Even in the hybrids, a small isotropic part can be off by tens of per cent or more for that reason, as each record's tests on radicals show. Each cell has one k-point. For the same spin density a coupling goes as 1/S. Against measured couplings, HSE06's median error in size was 7% for nuclei other than transition-metal guests' own, which passed our check, and 39% for those, which missed it: d³ and d⁵ ions were too small, and the d⁷ and d⁸ ions of Co, Ni and Cu too large."], "members": [{"member": "Al_Si, S = 1/2", "HSE06": 26.1, "DD-PBE0": 27.4, "r²SCAN": 24.5, "PBEsol": 17.2}, {"member": "B_Si, S = 1/2", "note": "perhaps not the lowest state", "HSE06": 28.2, "DD-PBE0": 29.5, "r²SCAN": 27.4, "PBEsol": 19.6}, {"member": "C_N, S = 1/2", "HSE06": 35.4, "DD-PBE0": 36.9, "r²SCAN": 36.4, "PBEsol": 28.4}, {"member": "F_O, S = 1/2", "HSE06": -12.7, "DD-PBE0": -12.3, "r²SCAN": -13.2, "PBEsol": -14.7}, {"member": "H_i, S = 1/2", "note": "never the lowest charge", "HSE06": -2.69, "DD-PBE0": -2.69, "r²SCAN": -2.98, "PBEsol": -2.51}, {"member": "P_Si, S = 1/2", "note": "never the lowest charge", "HSE06": -19.8, "DD-PBE0": -19.3, "r²SCAN": -20.2, "PBEsol": -21.8}], "agreement": {"margin": 1.0, "all methods": {"on_each_member's_sign": {"agree": 6, "disagree": 0}, "on_each_pair's_order": {"agree": 15, "disagree": 0}}, "DD-PBE0 against HSE06": {"on_each_member's_sign": {"agree": 6, "disagree": 0}, "on_each_pair's_order": {"agree": 15, "disagree": 0}, "mean_difference": 0.833, "mean_absolute_difference_as_percent_of_the_mean_size": 4.0, "mean_absolute_difference_in_changes_between_members_as_percent_of_their_mean_size": 2.6}, "r²SCAN against HSE06": {"on_each_member's_sign": {"agree": 6, "disagree": 0}, "on_each_pair's_order": {"agree": 15, "disagree": 0}, "mean_difference": -0.432, "mean_absolute_difference_as_percent_of_the_mean_size": 3.7, "mean_absolute_difference_in_changes_between_members_as_percent_of_their_mean_size": 3.4}, "PBEsol against HSE06": {"on_each_member's_sign": {"agree": 6, "disagree": 0}, "on_each_pair's_order": {"agree": 15, "disagree": 0}, "mean_difference": -4.72, "mean_absolute_difference_as_percent_of_the_mean_size": 23.0, "mean_absolute_difference_in_changes_between_members_as_percent_of_their_mean_size": 16.4}}}]}